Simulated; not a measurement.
{"material": "P6/mmm ThNi₂(10-11) on F-43m SiC(110)", "family": "metals on semiconductors and insulators", "design": {"substrate": "SiC", "film": "ThNi2", "fit": 1}, "method": "One abrupt interface between two stoichiometric slabs in vacuum, at 0 K, with the film strained to the substrate. Indices are on the axes of each space group's standard setting. Each crystal was relaxed beforehand in r²SCAN+rVV10 in VASP. The learned potential PET-MAD ranked its faces and endings, and with D3 chose the arrangement, and but for magnetic metals and some other magnets set the film's thinning and inner displacements and each slab's far face, which DFT holds as they are. r²SCAN+rVV10 in our DFT code (PAW, 480 eV, dipole correction) relaxed up to 6 Å on each side of the interface, and the same atoms of each slab alone, for up to three pairs of endings. The values are those of the pair with the highest work of separation less the cost of its two cuts, which is the potential's less what the bare slabs gain in DFT. Band edges are those of the unstrained bulk crystals in HSE06, plus any spin–orbit shift from r²SCAN in VASP, lined up by the atoms' potentials in each slab's middle, and followed to the interface along any field there.", "check_against_measurements": {"summary": "The barriers were compared with published measurements on 249 pairs, whatever face was measured and with a pair's two barriers related by its measured gap, and were 0.45 eV off for electrons and 0.53 for holes (root mean square), with the largest misses on wide gaps. Their differences between two substrates under one metal beat predicting none, though for electrons only narrowly without the gaps of over 5 eV, but those between two metals on one substrate didn't: they were 0.44 eV off against 0.38, though 70% of those measured at 0.2 eV or more had the right sign. The works were compared with those of 62 pairs, mostly from liquid drops on ceramics or glass and then raised by 28% (the median by which the solid metals' calculated surface energies exceed their liquids' measured surface tensions), and were 0.76 J/m² too high on average, most of all on nitrides, SiC and diamond, and their differences were worse than predicting none (1.04 against 0.54 J/m²). The dipole is unchecked. Where two metals' barriers were calculated to differ by 0.65 eV or more, the measured difference was typically a third of that, so a ranking of metals is the calculation's, and may not hold in real contacts. The 25 electron barriers that were calculated at 0.6 eV or less, with 1.5 eV or more for holes, were 0.5 eV too low on average. About a fifth of the library was added after this comparison: most of its magnets, ordered alloys and semimetals, every crystal of over 24 atoms, and those with Pr, Nd or a noble gas. Eleven electron barriers with those metals, seven of them Cr's, were then 0.77 eV off, or 0.43 without Cr on BN, which was 2.2 eV too low. Three more were stopped unfinished.", "properties": {"electron barrier": {"bar": "missed, with an error in a change of substrate of 0.63 eV, against a bar of 0.40 and 1.31 for predicting no change", "least_change_taken_as_resolved": "0.65 eV"}, "hole barrier": {"bar": "missed, with an error in a change of substrate of 0.80 eV, against a bar of 0.40 and 1.71 for predicting no change", "least_change_taken_as_resolved": "0.8 eV"}}, "failed": {"a barrier's change between two metals on one substrate": "an error of 0.44 eV, against a bar of 0.40 and 0.38 for predicting no change", "work of separation": "an error in a change of 1.04 J/m², against a bar of 0.45 and 0.54 for predicting no change"}}, "known_limit": "Against measurements of liquid metals on crystals with a gap, this method's works of separation did worse than predicting no change. They are those of ideal, clean faces, and can be many times the measured ones, above all on diamond, SiC and nitrides. Our DFT code often warns that a k-mesh, which is shifted off Γ, lacks the crystal's symmetry. For 107 bulk crystals with that warning, the HSE06 gaps were within 0.1 eV of VASP's. Its effect on the slabs is untested.", "warnings": ["Nothing tests how far the two crystals would react in time, or whether this interface could be grown. Other faces, endings or oxygen contents can give very different values."], "caution": "Some of these results are doubtful; see the notes after them.", "substrate": {"formula": "SiC", "space_group": "F-43m", "lattice_lengths_A": [4.35, 4.35, 4.35], "face": "(110)", "cells_in_the_ending": 1, "outer_planes_before_relaxing": "SiC, SiC at 1.5 Å", "on_the_relaxed_bare_face": "each element's outermost atom lies at a depth of 0.0 Å for C and 0.2 Å for Si", "hse06_gap_eV": 2.22, "r2scan_rvv10_gap_without_spin_orbit_coupling_eV": 1.68, "spin_orbit_coupling_included": false, "bare_ionisation_energy_eV": 6.72, "bare_electron_affinity_eV": 4.5}, "film": {"formula": "ThNi2", "space_group": "P6/mmm", "lattice_lengths_A": [4.066, 4.066, 3.759], "face": "(10-11)", "cells_in_the_ending": 1, "outer_planes_before_relaxing": "Ni, Th at 0.4 Å, Ni at 0.9 Å, Ni at 2.6 Å", "on_the_relaxed_bare_face": "each element's outermost atom lies at a depth of 0.0 Å for Th and 0.0 Å for Ni", "note": "The lattice lengths are the unstrained crystal's, and the bare levels the strained film's.", "bare_work_function_eV": 3.28}, "fit": "4 cells of ThNi₂(10-11) on 6 of SiC(110), with [11-2-3] along [1-1-2], in 80.3 Å² and 204 atoms; the film is strained by +0.1% and −4.2% in the plane and +3.4% along its normal", "values": {"electron_barrier_eV": 0.65, "hole_barrier_eV": 1.58, "work_of_separation_J_per_m2": 3.24, "shortest_distance_across_A": 2.03, "interface_dipole_eV": -1.87}, "standard_errors": {}, "definitions": {"electron_barrier_eV": "The substrate's conduction edge less the Fermi level.", "hole_barrier_eV": "The Fermi level less the substrate's valence edge.", "work_of_separation_J_per_m2": "The energy to part the interface into two relaxed slabs, with the film still strained.", "shortest_distance_across_A": "The shortest distance between an atom of the substrate and one of the film.", "interface_dipole_eV": "How far joining raises the film's levels against the substrate's, from where a common vacuum level puts them."}, "search": ["the learned potential PET-MAD, with D3's dispersion, relaxed 32 placings, and has a work of separation of 3.27 J/m² for this one", "SiC ends, before relaxing and in one cell of its face, in SiC, SiC at 1.5 Å", "ThNi₂ ends, before relaxing and in one cell of its face, in Ni, Th at 0.4 Å, Ni at 0.9 Å, Ni at 2.6 Å"], "other_endings": [], "bonding": "shortest distance across 2.03 Å (Ni–C, the film's atom first); contacts within 1.17 times their covalent radii and 0.7 Å of both atoms' shortest: Ni–C 8.7 per nm² at 2.03–2.34 Å, Ni–Si 12.5 per nm² at 2.20–2.72 Å, Th–C 3.7 per nm² at 2.43–2.70 Å, Th–Si 5.0 per nm² at 2.96–3.05 Å", "structure": {"cell_A": [[3.076, 4.35, 0.0], [-12.305, 8.701, 0.0], [0.0, 0.0, 43.2]], "symbols": "Si C Si C Si C Si C Si C Si C Si C Si C Si C Si C Si C Si C Si C Si C Si C Si C Si C Si C Si C Si C Si C Si C Si C Si C Si C Si C Si C Si C Si C Si C Si C Si C Si C Si C Si C Si C Si C Si C Si C Si C Si C Si C Si C Si C Si C Si C Si C Si C Si C Si C Si C Si C Si C Si C Si C Si C Si C Si C Si C Si C Si C Si C Si C Si C Si C Si C Si C Si C Si C Si C Si C Si C Ni Th Ni Ni Th Ni Ni Th Ni Ni Th Ni Ni Th Ni Ni Th Ni Ni Th Ni Ni Th Ni Ni Th Ni Ni Th Ni Ni Th Ni Ni Th Ni Ni Th Ni Ni Th Ni Ni Th Ni Ni Th Ni Ni Th Ni Ni Th Ni Ni Th Ni Ni Th Ni", "substrate_atoms": 144, "positions_from_the_learned_potential_A": [[-7.69, 10.65, 7.1], [-9.23, 9.83, 6.87], [-9.23, 8.7, 8.33], [-10.77, 7.64, 8.37], [-7.69, 10.87, 9.94], [-9.23, 9.79, 9.92], [-9.23, 8.7, 11.46], [-10.77, 7.62, 11.46], [-7.69, 10.88, 13.0], [-9.23, 9.79, 13.0], [-9.23, 8.7, 14.53], [-10.77, 7.61, 14.53], [-7.69, 10.88, 16.07], [-9.23, 9.79, 16.07], [-9.23, 8.7, 17.61], [-10.77, 7.61, 17.61], [-7.69, 10.88, 19.16], [-9.22, 9.79, 19.15], [-9.22, 8.71, 20.7], [-10.76, 7.62, 20.7], [-7.68, 10.9, 22.27], [-9.21, 9.83, 22.23], [-9.2, 8.75, 23.76], [-10.74, 7.64, 23.76], [-4.62, 6.3, 7.1], [-6.15, 5.48, 6.87], [-6.15, 4.35, 8.33], [-4.62, 7.64, 8.37], [-4.62, 6.52, 9.94], [-6.15, 5.43, 9.92], [-6.15, 4.35, 11.46], [-4.62, 7.62, 11.46], [-4.61, 6.53, 13.0], [-6.15, 5.44, 13.0], [-6.15, 4.35, 14.53], [-4.61, 7.61, 14.53], [-4.61, 6.53, 16.07], [-6.15, 5.44, 16.07], [-6.15, 4.35, 17.61], [-4.61, 7.61, 17.61], [-4.62, 6.52, 19.13], [-6.16, 5.43, 19.14], [-3.09, 8.67, 20.65], [-4.63, 7.6, 20.67], [-4.62, 6.46, 22.17], [-6.18, 5.42, 22.17], [-3.14, 8.6, 23.61], [-4.59, 7.45, 23.7], [-7.69, 6.3, 7.1], [-6.15, 9.83, 6.87], [-6.15, 8.7, 8.33], [-7.69, 7.64, 8.37], [-7.69, 6.52, 9.94], [-6.15, 9.79, 9.92], [-6.15, 8.7, 11.46], [-7.69, 7.62, 11.46], [-7.69, 6.53, 13.0], [-6.15, 9.79, 13.0], [-6.15, 8.7, 14.53], [-7.69, 7.61, 14.53], [-7.69, 6.53, 16.07], [-6.15, 9.79, 16.07], [-6.15, 8.7, 17.61], [-7.69, 7.61, 17.61], [-7.7, 6.52, 19.15], [-6.16, 9.79, 19.16], [-6.16, 8.68, 20.69], [-7.7, 7.6, 20.71], [-7.71, 6.5, 22.26], [-6.16, 9.77, 22.26], [-6.13, 8.5, 23.65], [-7.73, 7.58, 23.78], [-1.54, 6.3, 7.1], [-3.08, 5.48, 6.87], [-3.08, 4.35, 8.33], [-4.62, 3.29, 8.37], [-1.54, 6.52, 9.94], [-3.08, 5.43, 9.92], [-3.08, 4.35, 11.46], [-4.62, 3.27, 11.46], [-1.54, 6.53, 13.0], [-3.08, 5.44, 13.0], [-3.08, 4.35, 14.53], [-1.54, 7.61, 14.53], [-1.54, 6.53, 16.07], [-3.08, 5.44, 16.07], [-3.08, 4.35, 17.61], [-1.54, 7.61, 17.61], [-1.54, 6.52, 19.15], [-3.08, 5.44, 19.13], [-3.07, 4.34, 20.65], [-1.54, 7.61, 20.69], [-1.54, 6.52, 22.25], [-3.07, 5.43, 22.16], [-3.12, 4.4, 23.74], [-4.64, 3.28, 23.82], [-10.77, 10.65, 7.1], [-0.0, 1.13, 6.87], [-0.0, 0.0, 8.33], [1.54, 3.29, 8.37], [-10.77, 10.87, 9.94], [-0.0, 1.08, 9.92], [-0.0, 0.0, 11.46], [1.54, 3.27, 11.46], [-10.77, 10.88, 13.0], [0.0, 1.09, 13.0], [-12.3, 8.7, 14.53], [1.54, 3.26, 14.53], [-10.77, 10.88, 16.07], [0.0, 1.09, 16.07], [-9.23, 13.05, 17.61], [1.54, 3.26, 17.61], [-10.76, 10.88, 19.14], [0.01, 1.1, 19.13], [0.01, 0.02, 20.66], [1.55, 3.28, 20.66], [-10.74, 10.91, 22.2], [0.01, 1.17, 22.16], [-12.29, 8.71, 23.58], [1.59, 3.28, 23.67], [-1.54, 1.95, 7.1], [-0.0, 5.48, 6.87], [-0.0, 4.35, 8.33], [-1.54, 3.29, 8.37], [-1.54, 2.17, 9.94], [-0.0, 5.43, 9.92], [-0.0, 4.35, 11.46], [-1.54, 3.27, 11.46], [-1.54, 2.18, 13.0], [0.0, 5.44, 13.0], [0.0, 4.35, 14.53], [-1.54, 3.26, 14.53], [-1.54, 2.18, 16.07], [0.0, 5.44, 16.07], [0.0, 4.35, 17.61], [-1.54, 3.26, 17.61], [-1.53, 2.18, 19.15], [0.0, 5.45, 19.14], [0.01, 4.37, 20.67], [-1.53, 3.28, 20.68], [-1.54, 2.23, 22.26], [0.01, 5.47, 22.21], [0.09, 4.34, 23.72], [-1.54, 3.32, 23.82], [-5.04, 8.28, 36.32], [-5.76, 5.22, 36.33], [-3.41, 6.64, 35.88], [-7.58, 5.96, 34.32], [-5.15, 7.52, 33.63], [-5.84, 4.72, 33.28], [-3.0, 7.51, 31.53], [-7.53, 5.77, 31.08], [-5.13, 7.28, 30.63], [-5.45, 5.65, 28.92], [-3.04, 7.22, 28.4], [-4.48, 9.59, 27.68], [-4.59, 8.49, 25.44], [-6.34, 10.83, 25.83], [-3.07, 6.44, 24.88], [-1.19, 7.19, 36.32], [-1.91, 4.14, 36.33], [0.43, 5.55, 35.88], [-3.73, 4.87, 34.32], [-1.3, 6.43, 33.63], [-1.99, 3.63, 33.28], [-2.23, 2.08, 31.53], [-3.68, 4.68, 31.08], [-1.29, 6.2, 30.63], [-1.68, 4.51, 29.04], [-2.28, 1.67, 28.46], [-3.79, 4.09, 27.96], [-4.1, 2.97, 25.78], [-5.31, 5.68, 26.06], [-2.13, 1.77, 25.01], [-0.42, 1.76, 36.32], [1.93, 3.05, 36.33], [-11.1, 8.81, 35.88], [0.11, 3.78, 34.32], [-0.54, 0.99, 33.63], [-10.45, 11.24, 33.28], [-10.69, 9.69, 31.53], [0.16, 3.59, 31.08], [-0.52, 0.76, 30.63], [2.27, 3.36, 29.03], [-10.73, 9.21, 28.45], [0.07, 3.07, 28.18], [-0.28, 1.56, 26.33], [-1.53, 4.51, 26.25], [-10.97, 8.87, 25.36], [-8.88, 9.37, 36.32], [-6.52, 10.66, 36.33], [-7.26, 7.72, 35.88], [-8.35, 11.4, 34.32], [-8.99, 8.61, 33.63], [-6.61, 10.16, 33.28], [-6.85, 8.6, 31.53], [-8.3, 11.2, 31.08], [-8.98, 8.37, 30.63], [-9.12, 6.68, 28.9], [-6.82, 8.26, 28.5], [-8.28, 10.7, 28.1], [-8.83, 9.34, 26.22], [2.04, 3.07, 26.07], [-6.99, 7.91, 25.67]], "relaxed_positions_A": [[-7.69, 10.65, 7.1], [-9.23, 9.83, 6.87], [-9.23, 8.7, 8.33], [-10.77, 7.64, 8.37], [-7.69, 10.87, 9.94], [-9.23, 9.79, 9.92], [-9.23, 8.7, 11.46], [-10.77, 7.62, 11.46], [-7.69, 10.88, 13.0], [-9.23, 9.79, 13.0], [-9.23, 8.7, 14.53], [-10.77, 7.61, 14.53], [-7.69, 10.88, 16.07], [-9.23, 9.79, 16.07], [-9.23, 8.7, 17.61], [-10.77, 7.61, 17.61], [-7.69, 10.88, 19.17], [-9.22, 9.79, 19.16], [-9.22, 8.7, 20.72], [-10.76, 7.62, 20.72], [-7.69, 10.9, 22.29], [-9.21, 9.82, 22.25], [-9.2, 8.77, 23.83], [-10.74, 7.66, 23.78], [-4.62, 6.3, 7.1], [-6.15, 5.48, 6.87], [-6.15, 4.35, 8.33], [-4.62, 7.64, 8.37], [-4.62, 6.52, 9.94], [-6.15, 5.43, 9.92], [-6.15, 4.35, 11.46], [-4.62, 7.62, 11.46], [-4.61, 6.53, 13.0], [-6.15, 5.44, 13.0], [-6.15, 4.35, 14.53], [-4.61, 7.61, 14.53], [-4.61, 6.53, 16.07], [-6.15, 5.44, 16.07], [-6.15, 4.35, 17.61], [-4.61, 7.61, 17.61], [-4.62, 6.52, 19.14], [-6.16, 5.43, 19.14], [-3.09, 8.68, 20.66], [-4.63, 7.6, 20.68], [-4.61, 6.46, 22.19], [-6.18, 5.42, 22.19], [-3.13, 8.58, 23.63], [-4.58, 7.46, 23.73], [-7.69, 6.3, 7.1], [-6.15, 9.83, 6.87], [-6.15, 8.7, 8.33], [-7.69, 7.64, 8.37], [-7.69, 6.52, 9.94], [-6.15, 9.79, 9.92], [-6.15, 8.7, 11.46], [-7.69, 7.62, 11.46], [-7.69, 6.53, 13.0], [-6.15, 9.79, 13.0], [-6.15, 8.7, 14.53], [-7.69, 7.61, 14.53], [-7.69, 6.53, 16.07], [-6.15, 9.79, 16.07], [-6.15, 8.7, 17.61], [-7.69, 7.61, 17.61], [-7.7, 6.52, 19.16], [-6.16, 9.79, 19.16], [-6.17, 8.69, 20.7], [-7.7, 7.6, 20.72], [-7.71, 6.5, 22.28], [-6.16, 9.77, 22.27], [-6.12, 8.49, 23.66], [-7.73, 7.57, 23.81], [-1.54, 6.3, 7.1], [-3.08, 5.48, 6.87], [-3.08, 4.35, 8.33], [-4.62, 3.29, 8.37], [-1.54, 6.52, 9.94], [-3.08, 5.43, 9.92], [-3.08, 4.35, 11.46], [-4.62, 3.27, 11.46], [-1.54, 6.53, 13.0], [-3.08, 5.44, 13.0], [-3.08, 4.35, 14.53], [-1.54, 7.61, 14.53], [-1.54, 6.53, 16.07], [-3.08, 5.44, 16.07], [-3.08, 4.35, 17.61], [-1.54, 7.61, 17.61], [-1.54, 6.52, 19.15], [-3.08, 5.44, 19.14], [-3.07, 4.34, 20.66], [-1.54, 7.61, 20.69], [-1.54, 6.52, 22.25], [-3.07, 5.43, 22.17], [-3.13, 4.39, 23.75], [-4.63, 3.27, 23.81], [-10.77, 10.65, 7.1], [-0.0, 1.13, 6.87], [-0.0, 0.0, 8.33], [1.54, 3.29, 8.37], [-10.77, 10.87, 9.94], [-0.0, 1.08, 9.92], [-0.0, 0.0, 11.46], [1.54, 3.27, 11.46], [-10.77, 10.88, 13.0], [0.0, 1.09, 13.0], [-12.3, 8.7, 14.53], [1.54, 3.26, 14.53], [-10.77, 10.88, 16.07], [0.0, 1.09, 16.07], [-9.23, 13.05, 17.61], [1.54, 3.26, 17.61], [-10.76, 10.88, 19.14], [0.01, 1.09, 19.14], [0.0, 0.02, 20.67], [1.55, 3.28, 20.66], [-10.75, 10.89, 22.21], [0.0, 1.16, 22.18], [-12.31, 8.7, 23.6], [1.58, 3.27, 23.67], [-1.54, 1.95, 7.1], [-0.0, 5.48, 6.87], [-0.0, 4.35, 8.33], [-1.54, 3.29, 8.37], [-1.54, 2.17, 9.94], [-0.0, 5.43, 9.92], [-0.0, 4.35, 11.46], [-1.54, 3.27, 11.46], [-1.54, 2.18, 13.0], [0.0, 5.44, 13.0], [0.0, 4.35, 14.53], [-1.54, 3.26, 14.53], [-1.54, 2.18, 16.07], [0.0, 5.44, 16.07], [0.0, 4.35, 17.61], [-1.54, 3.26, 17.61], [-1.53, 2.18, 19.16], [0.0, 5.45, 19.14], [0.01, 4.36, 20.68], [-1.53, 3.28, 20.7], [-1.54, 2.24, 22.28], [0.01, 5.47, 22.22], [0.09, 4.35, 23.73], [-1.54, 3.32, 23.87], [-5.06, 8.23, 36.42], [-5.78, 5.18, 36.44], [-3.44, 6.59, 35.99], [-7.6, 5.91, 34.43], [-5.18, 7.47, 33.73], [-5.87, 4.67, 33.39], [-3.03, 7.47, 31.64], [-7.56, 5.72, 31.19], [-5.16, 7.24, 30.74], [-5.43, 5.69, 28.93], [-3.09, 7.24, 28.46], [-4.52, 9.57, 27.68], [-4.56, 8.49, 25.48], [-6.34, 10.82, 25.81], [-3.13, 6.39, 25.03], [-1.22, 7.15, 36.42], [-1.94, 4.09, 36.44], [0.4, 5.5, 35.99], [-3.76, 4.82, 34.43], [-1.33, 6.38, 33.73], [-2.02, 3.58, 33.39], [-2.26, 2.03, 31.64], [-3.71, 4.63, 31.19], [-1.32, 6.15, 30.74], [-1.79, 4.54, 29.12], [-2.31, 1.73, 28.59], [-3.84, 4.04, 27.92], [-4.1, 2.86, 25.78], [-5.37, 5.72, 26.05], [-2.09, 1.71, 25.08], [-0.45, 1.71, 36.42], [1.91, 3.0, 36.44], [-11.13, 8.76, 35.99], [0.09, 3.74, 34.43], [-0.56, 0.95, 33.73], [-10.48, 11.2, 33.39], [-10.72, 9.64, 31.64], [0.13, 3.54, 31.19], [-0.55, 0.71, 30.74], [2.26, 3.36, 29.11], [-10.76, 9.21, 28.51], [0.05, 3.16, 28.28], [-0.29, 1.55, 26.52], [-1.54, 4.51, 26.25], [-11.06, 8.83, 25.41], [-8.91, 9.32, 36.42], [-6.55, 10.61, 36.44], [-7.29, 7.68, 35.99], [-8.37, 11.35, 34.43], [-9.02, 8.56, 33.73], [-6.64, 10.11, 33.39], [-6.87, 8.55, 31.64], [-8.33, 11.16, 31.19], [-9.01, 8.32, 30.74], [-9.13, 6.62, 28.97], [-6.9, 8.24, 28.55], [-8.31, 10.69, 28.17], [-8.9, 9.33, 26.25], [2.01, 3.03, 26.05], [-6.99, 8.02, 25.68]], "largest_force_eV_per_A": 0.026}, "notes_on_the_results": {"warnings": ["Alone, the slab of SiC has states deep in its gap, as a face that isn't fully reconstructed does. Its bare levels, the dipole and the work may therefore be far from a real surface's, and so may the line-up where the crystals hardly bond."]}, "run_times": ["structure search with the learned potential PET-MAD and D3 (204 atoms): 627 s on 16 vCPUs (AMD EPYC).", "r²SCAN+rVV10 potentials and edges of a bulk crystal in our DFT code (2 atoms): 6 s on 16 vCPUs (Intel Xeon).", "HSE06 band edges of a bulk crystal in our DFT code (2 atoms): 8 s on 16 vCPUs (Intel Xeon).", "r²SCAN+rVV10 relaxation of a slab in our DFT code, 3 runs (60 to 204 atoms): 91 to 1,192 s each on 16 vCPUs (AMD EPYC).", "r²SCAN+rVV10 single point of a slab in our DFT code, 3 runs (60 to 204 atoms): 64 to 757 s each on 16 vCPUs (AMD EPYC, Intel Xeon)."]}